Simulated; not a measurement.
{"property": "ideal tensile strength", "host": "TiAl", "host_structure": "L1₀", "load": "tension along [0 0 1]", "series": ["Ideal strengths of L1₀ TiAl", "The ideal strength of L1₀ crystals in tension along [0 0 1]"], "definition": "The crystal is stretched along [0 0 1], which is z, with its atoms and the other five stresses relaxed. The x axis is along [1 0 0]. The ideal strength is the first peak of the true stress against the engineering strain, along a path that keeps the cell's periodicity and the symmetry that the load leaves. It is an upper bound for a crystal with no defects, and real ones usually fail far below it.", "method": "r²SCAN, PBEsol and RPBE each relaxed the crystal and followed its own path, in VASP 6.6.1 (a patched build), in a cell of 2 atoms with 4,500 k-points and Methfessel–Paxton smearing of 0.2 eV. All values are from plane waves to 600 eV and the PAW datasets Ti_sv_GW and Al. Stresses were corrected for the basis's Pulay stress. An optimiser of ours relaxed whatever the load's symmetry leaves free, until what was left should change the stress by about 1% or 0.02 GPa, though a point, even the peak, can be some 6% high where the crystal is about to give way. The highest point was then nudged, within that symmetry, and relaxed again more tightly. A fall of under 2% or 0.12 GPa isn't counted as a peak. The peak is the highest calculated point, so its strain can be off by half a step, and its stress can be about 2% low. The runs had no spin, and at the highest stress a start from parallel moments found no lower state. r²SCAN's path was tested near its highest stress, and further back if it was unstable there. The test took the phonons by finite displacements (Phonopy), at the 16 wavevectors of a supercell of 32 atoms with 128 k-points, and long waves in every direction from the elastic constants under that stress. It misses instabilities at other wavevectors, and may miss any that has healed by that strain. Wavevectors are in the conventional cell's reciprocal vectors. There is no spin–orbit coupling, zero-point motion or temperature.", "known_errors": "On the cases calculated so far, the main method missed its check against published measurements, most of them taken from abstracts or at second hand: the limit in tension should be at least the strength of the best whiskers, nanowires and sheets, and was 2.4 times that at the median of 31 axes. But it was over 10% below in 5, mostly fcc metals along [1 1 0], whose measurements are themselves doubtful. Over all, the order was right in 84% of the pairs whose measurements differ by over 30%. In a sample of cases, a finer k-mesh with less smearing moved most peaks by under 1%, but several metals' by up to 7%. Where a curve pauses, the mesh can also decide whether that pause counts as the first peak, and so change the value severalfold. Single points in a second code, our DFT code, on the same structures gave most peak stresses within 2%, and all over 1 GPa within 6%. A metal's first slope is less certain than its peak. ", "peak_stress_GPa": {"r2SCAN": 31.0, "PBEsol": 29.8, "RPBE": 26.5}, "agreement": "The methods span 4.5 GPa, or 15% of their mean size.", "strain_at_the_peak_percent": {"r2SCAN": 37.5, "PBEsol": 37.5, "RPBE": 35.0}, "how_the_path_ends": {"r2SCAN, PBEsol and RPBE": "The stress passes through a smooth peak."}, "earlier_instability": "In r²SCAN the path becomes unstable at about 3.7% strain and 4.83 GPa, which is 16% of its highest stress, by a soft phonon at q = (1, 0, 0.5). Beyond that the crystal would leave this path. It may fail there, or turn into a less symmetric form that carries more, which wasn't followed. If held to the path, it is stable again at a strain of 12.5%.", "peak_stress_over_modulus_under_this_load_r2SCAN": 0.238, "unstrained_crystal": {"space_group": "P4/mmm (123)", "conventional_cell_to_which_the_indices_refer": {"r2SCAN": {"a_ang": 3.975, "c_ang": 4.062}, "PBEsol": {"a_ang": 3.955, "c_ang": 4.04}, "RPBE": {"a_ang": 4.024, "c_ang": 4.104}}, "modulus_under_this_load_from_the_elastic_constants_r2SCAN_GPa": 130, "the_same_from_a_parabola_through_the_path's_first_three_points_r2SCAN_GPa": 131, "structure_r2SCAN": {"cell_ang": [[1.988, -1.988, 0.0], [1.988, 1.988, 0.0], [0.0, 0.0, 4.062]], "atoms_ang": ["Ti 0.000 0.000 0.000", "Al 1.988 0.000 2.031"]}}, "path_r2SCAN": {"columns": ["strain_percent", "stress_GPa", "energy_meV_per_atom", "volume_change_percent", "strain_along_x_percent", "strain_along_y_percent", "the_Ti–Al_bond_that_stretches_most_ang"], "rows": ["0.0 | 0.0 | 0.0 | 0.0 | 0.0 | 0.0 | 2.842", "1.0 | 1.32 | 0.7 | 0.4 | -0.3 | -0.3 | 2.852", "2.5 | 3.3 | 4.1 | 1.0 | -0.8 | -0.8 | 2.868", "5.0 | 6.56 | 16.2 | 2.0 | -1.5 | -1.5 | 2.896", "7.5 | 9.62 | 35.9 | 3.0 | -2.1 | -2.1 | 2.924", "10.0 | 12.4 | 62.2 | 4.0 | -2.8 | -2.8 | 2.954", "12.5 | 15.1 | 94.5 | 5.1 | -3.3 | -3.3 | 2.985", "15.0 | 17.9 | 133.1 | 6.4 | -3.8 | -3.8 | 3.018", "17.5 | 20.8 | 177.9 | 8.1 | -4.1 | -4.1 | 3.054", "20.0 | 23.3 | 228.6 | 9.7 | -4.4 | -4.4 | 3.091", "22.5 | 25.5 | 284.5 | 11.5 | -4.6 | -4.6 | 3.128", "25.0 | 27.3 | 344.7 | 13.2 | -4.8 | -4.8 | 3.166", "27.5 | 28.7 | 408.4 | 15.1 | -5.0 | -5.0 | 3.205", "30.0 | 29.8 | 474.6 | 16.9 | -5.2 | -5.2 | 3.244", "32.5 | 30.5 | 542.7 | 18.9 | -5.3 | -5.3 | 3.284", "35.0 | 30.9 | 612.0 | 20.8 | -5.4 | -5.4 | 3.325", "37.5 | 31.0 | 681.6 | 22.8 | -5.5 | -5.5 | 3.365", "40.0 | 30.8 | 750.9 | 24.7 | -5.6 | -5.6 | 3.406", "42.5 | 30.4 | 819.5 | 26.7 | -5.7 | -5.7 | 3.448", "45.0 | 29.8 | 886.7 | 28.5 | -5.8 | -5.8 | 3.489"]}, "tests_of_stability_r2SCAN": {"columns": ["strain_percent", "lowest_phonon", "stiffness_of_the_softest_long_wave_GPa"], "rows": ["2.5 | 2.13 THz at q = (1, 0, 0.5) | 34.5", "5.0 | 2.26i THz at q = (1, 0, 0.5) | 20.8", "7.5 | 2.71i THz at q = (1, 0, 0.5) | 14.0", "12.5 | 0.30 THz at q = (1, 0, 0.5) | 6.5", "17.5 | 2.31 THz at q = (1, 0, 0.5) | 2.7", "20.0 | 2.53 THz at q = (1, 0, 0.5) | -2.3", "30.0 | 0.69i THz at q = (0.5, 0.5, 0) | -17.6"]}, "path_PBEsol_strain_percent_and_stress_GPa": "0.0 0.0; 1.0 1.16; 2.5 2.92; 5.0 5.86; 7.5 8.68; 10.0 11.4; 12.5 14.4; 15.0 17.4; 17.5 20.2; 20.0 22.6; 22.5 24.8; 25.0 26.5; 27.5 27.8; 30.0 28.8; 32.5 29.5; 35.0 29.8; 37.5 29.8; 40.0 29.6; 42.5 29.2", "path_RPBE_strain_percent_and_stress_GPa": "0.0 0.01; 1.0 1.16; 2.5 2.9; 5.0 5.73; 7.5 8.4; 10.0 10.8; 12.5 13.4; 15.0 15.9; 17.5 18.4; 20.0 20.5; 22.5 22.3; 25.0 23.8; 27.5 24.9; 30.0 25.8; 32.5 26.3; 35.0 26.5; 37.5 26.5; 40.0 26.3; 42.5 25.9", "at_the_highest_stress_r2SCAN": {"space_group": "P4/mmm (123)", "stresses_xx_yy_zz_yz_xz_xy_GPa_tension_positive": [0.0, 0.0, 31.0, 0.0, 0.0, 0.0], "bonds_in_the_cell_with_their_lengths_unstrained_and_here_ang": ["8 Ti–Al: 2.84 to 3.37", "2 Ti–Ti: 2.81 to 2.66", "2 Al–Al: 2.81 to 2.66"], "structure": {"cell_ang": [[1.878, -1.878, 0.0], [1.878, 1.878, 0.0], [0.0, 0.0, 5.585]], "atoms_ang": ["Ti 0.000 0.000 0.000", "Al 1.878 0.000 2.793"]}}, "run_times": ["r²SCAN relaxation of the crystal, in VASP (2 atoms): 382 s on 16 vCPUs (AMD EPYC).", "r²SCAN relaxations along the path, in VASP (2 atoms): 745 s on 16 vCPUs (AMD EPYC).", "r²SCAN single point at the peak, and a trial of moments, in VASP (2 atoms): 207 s on 16 vCPUs (Intel Xeon).", "r²SCAN phonons and stiffness of the unstrained crystal, in VASP (32 atoms): 2,165 s on 32 vCPUs (AMD EPYC).", "r²SCAN phonons and stiffness of the strained crystal, in VASP, 7 runs (32 atoms): 1,450 to 3,235 s each on 32 vCPUs (AMD EPYC, Intel Xeon).", "PBEsol relaxation of the crystal, in VASP (2 atoms): 45 s on 16 vCPUs (AMD EPYC).", "PBEsol relaxations along the path, in VASP (2 atoms): 268 s on 16 vCPUs (Intel Xeon).", "RPBE relaxation of the crystal, in VASP (2 atoms): 51 s on 16 vCPUs (AMD EPYC).", "RPBE relaxations along the path, in VASP (2 atoms): 304 s on 16 vCPUs (AMD EPYC)."]}